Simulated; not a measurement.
{"property": "how strain changes a point defect's energies", "host": "polar Hf0.5Zr0.5O2 with its cations ordered", "formula": "HfZrO4", "defect": "Sr on a site of Hf paired with Ta on a site of Hf", "symbol": "Sr_Hf–Ta_Hf", "method": "Plane-wave PAW DFT, in a supercell of 144 sites with one k-point away from Γ, Gaussian smearing of 0.01 eV and no symmetry, at 0 K and without vibrations, dispersion or spin–orbit coupling. Each charge starts from its own lowest site, structure and spin, which a search of many sites, rebonded shapes and random moves had found in r²SCAN and HSE06, without strain and with an older build. HSE06 relaxed the atoms to 0.005 eV/Å without strain, and to 0.01 at each strain of the series. DD-r²SCAN and r²SCAN each moved the atoms again, without strain. Each method has its own lattice and elastic constants, and its cutoff's middle is 510 eV in HSE06, 570 eV in DD-r²SCAN and 570 eV in r²SCAN. DD-r²SCAN is a dielectric-dependent global hybrid on r²SCAN, whose 20.5% of exact exchange is the inverse of r²SCAN's optical permittivity. Each relaxed cell was searched for lower electronic states, with an open shell's net spin held. A strained one starts from the unstrained structure and magnetic order, so another form may come lower under strain. Dipoles come from the stress less the perfect supercell's, averaged over the defect's own symmetry. Charged formation energies have Kumagai and Oba's correction, with r²SCAN's static permittivity and its slope in the strain. Their dipoles take the band edge's own slope, in place of the program's estimated offset.", "known_error": "Against measurements, and as a share of their mean size, HSE06 missed the volumes of 12 dopants in Si, Ge, GaAs and diamond by 20% on average, the pressure shifts of 16 levels in Si, Ge, GaAs and InP by 19%, and the traceless dipoles of 6 defects in Si and diamond by 26%, with every clear sign right. Most of those levels' shifts are largely the band's own. No other host was checked, and so no oxide or nitride.", "definitions": "Strain and stress are positive in tension. The conventional cell's a lies along x and its b in the plane of x and y, and tensors are listed as xx, yy, zz, yz, xz and xy. The elastic dipole is minus the formation energy's slope in the strain, with the atoms' chemical potentials fixed. The relaxation volume is that energy's slope in the pressure, where 1 Å³ is 6.24 meV/GPa. It's the crystal's change of volume at a fixed number of sites. An atom's listed neighbours are only its nearest, and may leave out bonds that are over about a tenth longer. A charged defect's values depend on where its electrons go, and have the Fermi level tied to the valence band's top unless they name the conduction band. Where a strain splits either edge, dipoles and slopes take its mean, while the series takes the highest valence state and the lowest conduction one. Under biaxial strain the crystal is a film on the named plane with a free face, and under uniaxial stress a bar along the named direction with free sides, both by linear elasticity. The values hold only for the printed form and its copies under the host's symmetry. Any form on an unlike site or along an unlike bond wasn't strained, though it can lie close in energy and have slopes of the other sign.", "notes": ["At the charge -3: Another spin lay close in the search, so the spin is uncertain.", "At the charge -3: In the search this pair lay above its separated parts at every Fermi level, so it isn't bound, and would last only while they can't move.", "By the search it can also take the charge -6, -5, +1 and +2, at which it wasn't strained.", "All the methods share a supercell and k-point that needn't have the host's symmetry. Where an unpaired electron has nearly equal orbitals to choose from, that can pick one or turn the dipole."], "host_crystal": {"space_group": "Pc", "a_b_c_Å": {"HSE06": [5.256, 5.046, 5.072], "DD-r²SCAN": [5.242, 5.034, 5.059], "r²SCAN": [5.265, 5.051, 5.078]}, "β_in_HSE06_degrees": 90.2, "volume_per_atom_Å3": {"HSE06": 11.21, "DD-r²SCAN": 11.13, "r²SCAN": 11.25}, "bulk_modulus_GPa": {"HSE06": 215, "DD-r²SCAN": 227, "r²SCAN": 214}, "elastic_constants_in_HSE06_GPa": {"C11": 370, "C12": 141, "C13": 105, "C22": 415, "C23": 132, "C25": 3, "C33": 406, "C35": 3, "C44": 95, "C46": -2, "C55": 88, "C66": 130}, "band_gap_eV": {"HSE06": 5.63, "DD-r²SCAN": 6.36, "r²SCAN": 4.47}, "gap_under_pressure_meV_per_GPa": {"HSE06": 10.9, "DD-r²SCAN": 13.5, "r²SCAN": 13.0}, "dipole_to_add_per_unit_charge_for_the_conduction_band_in_HSE06_eV": [-0.3, 3.6, 4.3, 0.0, 0.6, 0.0]}, "states": [{"charge": -1, "net_spin_μB": 0, "structure_in_HSE06": {"point_group_within_0.1_Å": "1", "in_words": "One Sr has 7 O at 2.25 to 2.46 Å, and lies on a site of Hf, which in the perfect crystal has 7 neighbours at a mean 2.15 Å. One Ta has 1 O at 1.85 Å and 6 O at 2.02 to 2.24 Å, and lies on a site of Hf, which in the perfect crystal has 7 neighbours at a mean 2.15 Å. The host's other largest moves are O by 0.36 Å.", "nearest_atoms_Å": ["Sr -1.36 -1.32 0.03", "Ta 1.36 1.32 -0.03", "O 0.62 -0.18 -0.81", "O 2.33 2.61 -1.25", "O 1.83 0.32 1.68", "O 0.02 2.25 1.20", "O 3.12 0.38 -0.65", "O 2.59 2.66 1.24", "O -0.23 2.30 -1.27", "O -2.30 0.51 -0.89", "O -2.82 -2.52 1.36", "O -0.71 -0.37 2.15", "O -0.09 -2.86 -1.36", "O -3.00 -2.53 -1.36", "O 0.03 -2.83 1.36"]}, "Bader_charges_and_volumes_in_HSE06": "Sr +1.60 e and 13.9 Å³; Ta +3.08 e and 8.9 Å³; the perfect host's Hf +2.78 e and 9.7 Å³; the perfect host's O -1.38 e and 11.9 Å³; the perfect host's Zr +2.74 e and 9.8 Å³", "elastic_dipole_eV": {"HSE06": [10.9, 16.8, 15.9, -3.1, 0.9, 0.5], "DD-r²SCAN": [11.6, 17.5, 16.4, -3.2, 0.9, 0.3], "r²SCAN": [11.4, 17.1, 16.2, -3.0, 0.8, 0.3]}, "relaxation_volume_Å3": {"HSE06": 10.6, "DD-r²SCAN": 10.6, "r²SCAN": 11.0}, "relaxation_volume_with_the_Fermi_level_at_the_conduction_band_Å3": {"HSE06": 8.9, "DD-r²SCAN": 8.4, "r²SCAN": 8.9}, "slopes_of_the_formation_energy": {"meV_per_%_of_biaxial_strain": {"(0 0 1)": {"HSE06": -184, "DD-r²SCAN": -193, "r²SCAN": -187}}, "meV_per_%_of_strain_under_uniaxial_stress": {"[1 0 0]": {"HSE06": -35, "DD-r²SCAN": -35, "r²SCAN": -35}}}}, {"charge": -2, "net_spin_μB": 1, "structure_in_HSE06": {"point_group_within_0.04_Å": "1", "in_words": "One Ta has 6 O at 2.02 to 2.14 Å and 1 O at 2.31 Å, and lies on a site of Hf, which in the perfect crystal has 7 neighbours at a mean 2.15 Å. One Sr has 7 O at 2.26 to 2.47 Å, and lies on a site of Hf, which in the perfect crystal has 7 neighbours at a mean 2.15 Å. The host's other largest moves are O by 0.35 Å. The largest moments, in μB, are 0.70 on Ta.", "nearest_atoms_Å": ["Ta -1.27 -1.21 0.00", "Sr 1.27 1.22 0.00", "O -0.38 -0.02 -1.37", "O -2.18 -2.85 -0.79", "O -0.77 -2.26 1.70", "O -2.72 -0.27 1.24", "O -0.20 0.05 1.36", "O 0.45 -2.23 -0.76", "O 0.34 3.06 -0.92", "O -2.90 -0.20 -1.29", "O 3.22 2.27 -0.90", "O 1.93 2.19 2.11", "O 2.54 -0.35 -1.39", "O 2.65 -0.29 1.34"]}, "Bader_charges_and_volumes_in_HSE06": "Ta +2.69 e and 10.3 Å³; Sr +1.59 e and 13.9 Å³", "elastic_dipole_eV": {"HSE06": [11.4, 22.4, 21.1, -2.3, -0.2, -0.5], "DD-r²SCAN": [12.8, 23.7, 22.3, -2.2, -0.3, -0.6], "r²SCAN": [12.0, 22.1, 21.2, -2.5, -0.4, -0.6]}, "relaxation_volume_Å3": {"HSE06": 13.3, "DD-r²SCAN": 13.6, "r²SCAN": 13.6}, "relaxation_volume_with_the_Fermi_level_at_the_conduction_band_Å3": {"HSE06": 9.8, "DD-r²SCAN": 9.3, "r²SCAN": 9.4}, "slopes_of_the_formation_energy": {"meV_per_%_of_biaxial_strain": {"(0 0 1)": {"HSE06": -215, "DD-r²SCAN": -231, "r²SCAN": -213}}, "meV_per_%_of_strain_under_uniaxial_stress": {"[1 0 0]": {"HSE06": -15, "DD-r²SCAN": -17, "r²SCAN": -17}}}}, {"charge": -3, "net_spin_μB": 0, "structure_in_HSE06": {"point_group_within_0.1_Å": "1", "in_words": "One Ta has 6 O at 1.98 to 2.19 Å, and lies 0.28 Å from a site of Hf, which in the perfect crystal has 7 neighbours at a mean 2.15 Å. One Sr has 7 O at 2.33 to 2.51 Å, and lies 0.17 Å from a site of Hf, which in the perfect crystal has 7 neighbours at a mean 2.15 Å. The host's other largest moves are O by 0.72 Å and O by 0.39 Å.", "nearest_atoms_Å": ["Ta -1.16 -1.26 0.03", "Sr 1.16 1.26 -0.03", "O -0.92 -0.27 1.72", "O -0.15 -0.15 -1.34", "O -0.35 -2.65 -1.32", "O -2.33 0.35 -0.61", "O -0.30 -2.85 1.23", "O -2.78 -2.24 1.15", "O -0.32 2.50 1.29", "O 3.08 0.28 -0.97", "O 1.80 0.39 2.10", "O 2.53 2.85 1.29", "O 2.42 2.88 -1.43", "O -0.48 2.56 -1.42"]}, "Bader_charges_and_volumes_in_HSE06": "Ta +2.36 e and 12.4 Å³; Sr +1.57 e and 14.1 Å³", "elastic_dipole_eV": {"HSE06": [12.8, 23.3, 28.4, 6.1, -2.7, 1.0], "DD-r²SCAN": [13.8, 24.3, 29.7, 6.4, -3.1, 0.8], "r²SCAN": [12.8, 22.8, 28.9, 5.8, -2.9, 0.7]}, "relaxation_volume_Å3": {"HSE06": 15.7, "DD-r²SCAN": 15.9, "r²SCAN": 15.9}, "relaxation_volume_with_the_Fermi_level_at_the_conduction_band_Å3": {"HSE06": 10.5, "DD-r²SCAN": 9.4, "r²SCAN": 9.7}, "slopes_of_the_formation_energy": {"meV_per_%_of_biaxial_strain": {"(0 0 1)": {"HSE06": -194, "DD-r²SCAN": -202, "r²SCAN": -182}}, "meV_per_%_of_strain_under_uniaxial_stress": {"[1 0 0]": {"HSE06": -14, "DD-r²SCAN": -12, "r²SCAN": -9}}}}], "levels": [{"transition": "(-1/-2)", "notes": ["These charges' lowest forms are different centres, on unlike sites, along unlike axes or with their parts exchanged. So this level and its shifts hold only if the defect can move from one to the other."], "above_the_valence_band_eV": {"HSE06": 5.04, "DD-r²SCAN": 5.4, "r²SCAN": 4.29}, "growth_of_its_distance_from_the_valence_band_meV_per_GPa": {"HSE06": 16, "DD-r²SCAN": 19, "r²SCAN": 16}, "growth_of_its_distance_from_the_conduction_band_meV_per_GPa": {"HSE06": -6, "DD-r²SCAN": -6, "r²SCAN": -3}}, {"transition": "(-2/-3)", "notes": ["These charges' lowest forms are different centres, on unlike sites, along unlike axes or with their parts exchanged. So this level and its shifts hold only if the defect can move from one to the other."], "above_the_valence_band_eV": {"HSE06": 5.31, "DD-r²SCAN": 5.79, "r²SCAN": 4.42}, "growth_of_its_distance_from_the_valence_band_meV_per_GPa": {"HSE06": 15, "DD-r²SCAN": 14, "r²SCAN": 15}, "growth_of_its_distance_from_the_conduction_band_meV_per_GPa": {"HSE06": -4, "DD-r²SCAN": 0, "r²SCAN": -2}}], "agreement_of_the_methods": "Each of the defect's volumes and slopes has 3 methods. Of the 16 that aren't close to zero, they agree on every sign, and their range is a median 9% of the largest size. They agree on the order of the charges' volumes.", "series_in_HSE06": {"hydrostatic_pressure": {"volume_change_%": [-1.5, 0.0, 1.5], "pressure_GPa": [3.38, 0.0, -3.06], "band_gap_eV": [5.668, 5.627, 5.598], "charge_-1": {"change_in_formation_energy_meV": [214, 0, -212], "mean_distance_from_Sr_to_its_7_nearest_O_Å": [2.379, 2.394, 2.41], "mean_distance_from_Ta_to_its_4_nearest_O_Å": [1.99, 1.988, 1.983]}, "charge_-2": {"change_in_formation_energy_meV": [274, 0, -260], "mean_distance_from_Ta_to_its_6_nearest_O_Å": [2.079, 2.086, 2.092], "mean_distance_from_Sr_to_its_7_nearest_O_Å": [2.378, 2.393, 2.409]}, "charge_-3": {"change_in_formation_energy_meV": [316, 0, -310], "mean_distance_from_Ta_to_its_6_nearest_O_Å": [2.09, 2.094, 2.097], "mean_distance_from_Sr_to_its_7_nearest_O_Å": [2.399, 2.41, 2.423]}, "(-1/-2)_between_different_centres_above_the_valence_band_eV": [5.104, 5.044, 4.996], "(-2/-3)_between_different_centres_above_the_valence_band_eV": [5.348, 5.306, 5.255]}, "biaxial_strain_on_(0 0 1)": {"strain_%": [-2.0, -1.0, 0.0, 1.0, 2.0], "stress_GPa": [-10.21, -4.89, 0.0, 4.36, 8.01], "volume_change_per_unit_strain": 1.42, "band_gap_eV": [5.648, 5.638, 5.627, 5.625, 5.643], "rise_of_the_valence_top_beyond_its_mean_slope_meV": [0, -1, 0, -4, -19], "charge_-1": {"change_in_formation_energy_meV": [337, 177, 0, -186, -381], "mean_distance_from_Sr_to_its_7_nearest_O_Å": [2.368, 2.38, 2.394, 2.41, 2.426], "mean_distance_from_Ta_to_its_4_nearest_O_Å": [1.995, 1.993, 1.988, 1.979, 1.963]}, "charge_-2": {"change_in_formation_energy_meV": [403, 212, 0, -213, -420], "mean_distance_from_Ta_to_its_6_nearest_O_Å": [2.075, 2.081, 2.086, 2.089, 2.085], "mean_distance_from_Sr_to_its_7_nearest_O_Å": [2.367, 2.379, 2.393, 2.408, 2.424]}, "charge_-3": {"change_in_formation_energy_meV": [294, 170, 0, -206, -419], "mean_distance_from_Ta_to_its_6_nearest_O_Å": [2.09, 2.093, 2.094, 2.096, 2.1], "mean_distance_from_Sr_to_its_7_nearest_O_Å": [2.396, 2.403, 2.41, 2.418, 2.429]}, "(-1/-2)_between_different_centres_above_the_valence_band_eV": [5.11, 5.078, 5.044, 5.018, 5.005], "(-2/-3)_between_different_centres_above_the_valence_band_eV": [5.197, 5.264, 5.306, 5.313, 5.307]}, "uniaxial_stress_along_[1 0 0]": {"strain_%": [-1.0, 0.0, 1.0], "stress_GPa": [-3.24, 0.0, 2.98], "volume_change_per_unit_strain": 0.55, "band_gap_eV": [5.607, 5.627, 5.648], "charge_-1": {"change_in_formation_energy_meV": [31, 0, -37], "mean_distance_from_Sr_to_its_7_nearest_O_Å": [2.389, 2.394, 2.4], "mean_distance_from_Ta_to_its_4_nearest_O_Å": [1.992, 1.988, 1.981]}, "charge_-2": {"change_in_formation_energy_meV": [13, 0, -18], "mean_distance_from_Ta_to_its_6_nearest_O_Å": [2.085, 2.086, 2.086], "mean_distance_from_Sr_to_its_7_nearest_O_Å": [2.388, 2.393, 2.398]}, "charge_-3": {"change_in_formation_energy_meV": [4, 0, -22], "mean_distance_from_Ta_to_its_6_nearest_O_Å": [2.097, 2.094, 2.091], "mean_distance_from_Sr_to_its_7_nearest_O_Å": [2.405, 2.41, 2.415]}, "(-1/-2)_between_different_centres_above_the_valence_band_eV": [5.026, 5.044, 5.064], "(-2/-3)_between_different_centres_above_the_valence_band_eV": [5.297, 5.306, 5.301]}}, "run_times": ["HSE06 relaxation and search for lower states of the perfect supercell, in the DFT code (144 atoms): 38 s on one H100.", "HSE06 relaxation and search for lower states, in the DFT code, 3 runs (144 atoms): 43 to 75 s each on one H100.", "HSE06 relaxations and searches for lower states under strain of the perfect supercell, in the DFT code, 2 runs (144 atoms): 71 to 140 s each on one H200.", "HSE06 relaxations and searches for lower states under strain of the perfect supercell, in the DFT code (144 atoms): 72 s on one H100.", "HSE06 relaxations and searches for lower states under strain, in the DFT code, 3 runs (144 atoms): 264 to 407 s each on one H100.", "DD-r²SCAN relaxation and search for lower states of the perfect supercell, in the DFT code (144 atoms): 51 s on one H100.", "DD-r²SCAN relaxation and search for lower states, in the DFT code, 3 runs (144 atoms): 51 to 92 s each on one H100.", "r²SCAN relaxation and search for lower states of the perfect supercell, in the DFT code (144 atoms): 185 s on 8 vCPUs (AMD EPYC).", "r²SCAN relaxation and search for lower states, in the DFT code, 3 runs (144 atoms): 379 to 797 s each on 8 vCPUs (AMD EPYC 9755)."]}